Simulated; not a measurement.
{"formula": "Zr3Pd2Pt", "space_group": "P2_1/m", "property": "plasma frequency and Fermi velocity", "method": {"name": "r²SCAN", "program": "The DFT code and BoltzTraP2 26.3.1", "known_error": "In our tests on 28 metals, its plasma frequencies missed the measured ones by 13% in the median and were mostly too high, most of all in the magnets Fe and FeSn, at 1.7 and 2.6 times the measured."}, "notes": ["BoltzTraP2 interpolated the bands from 1870 irreducible k-points. The sums over the Fermi surface are at 300 K, without spin–orbit coupling. The plasma frequency is Drude's, unscreened. All electrons are taken to have one mean free path λ, which isn't calculated. Correlations that make electrons heavier are left out."], "structure": {"cell": {"a": 5.433, "b": 4.381, "c": 9.65, "beta": 95.8}, "sites": [["Zr", "2e", 0.098, 0.25, 0.2833], ["Zr", "2e", 0.2383, 0.25, 0.9537], ["Zr", "2e", 0.3811, 0.25, 0.6187], ["Pd", "2e", 0.5961, 0.25, 0.1998], ["Pd", "2e", 0.8512, 0.25, 0.5289], ["Pt", "2e", 0.7363, 0.25, 0.862]], "relaxed_in": "r²SCAN", "starting_structure": "a guess, made by putting other elements into another crystal's structure, and relaxing or resizing it with learned potentials"}, "values": {"plasma_frequency_eV": 2.57, "rms_fermi_velocity_1e5_m_per_s": 2.63, "resistivity_times_mean_free_path_1e-16_ohm_m2": 21.5, "lowest_plasma_frequency_eV": 2.32, "highest_plasma_frequency_eV": 2.77, "resistivity_times_mean_free_path_along_best_axis_1e-16_ohm_m2": 19.2, "resistivity_times_mean_free_path_along_worst_axis_1e-16_ohm_m2": 26.9}, "ground_state": {"method": "r²SCAN", "program": "dft", "energy_above_hull_meV_per_atom": 5, "magnetic_order": "none"}, "notes_on_the_results": {"notes": ["The plasma frequency is 2.77 eV normal to the bc plane, 2.59 along c and 2.32 along b, with a root mean square of 2.57. On their own k-mesh, these sums have 0.70 states per eV and atom at the Fermi level.", "The resistivity times λ is 19.2 × 10⁻¹⁶ Ω m² at 23° from [101], 19.9 at 8° from [10−1] and 26.9 along b, with a harmonic mean of 21.5."]}, "run_times": {"this_property": ["r²SCAN single point with band energies, 8 runs (12 atoms, 196 k-points): from 15 s (bands at 99 k-points) to 40 s (bands at 935 k-points) on 16 vCPUs (AMD EPYC), summing to 4.0 min.", "BoltzTraP2, band interpolation and Boltzmann transport, 4 runs (12 atoms, 8 bands): from 2 s (99 irreducible k-points) to 15 s (1,870 irreducible k-points) on 4 vCPUs (AMD EPYC), summing to 26 s.", "Together these used 65 vCPU-minutes."]}}